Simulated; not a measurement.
{"material": "R-3m Sr₂NBr(0001) on Cmcm InVO₄(010)", "family": "junctions of semiconductors and insulators", "design": {"substrate": "InVO4", "film": "Sr2NBr", "fit": 1}, "method": "One abrupt interface between two stoichiometric slabs in vacuum, at 0 K, with the film strained to the substrate. Indices are on the axes of each space group's standard setting. Each crystal was relaxed beforehand in r²SCAN+rVV10 in VASP. The learned potential PET-MAD ranked its faces and endings, and with D3 chose the arrangement, and but for magnetic metals and some other magnets set the film's thinning and inner displacements and each slab's far face, which DFT holds as they are. r²SCAN+rVV10 in our DFT code (PAW, 480 eV, dipole correction) relaxed up to 6 Å on each side of the interface, and the same atoms of each slab alone, for up to three pairs of endings. The values are those of the pair with the highest work of separation less the cost of its two cuts, which is the potential's less what the bare slabs gain in DFT. Band edges are those of the unstrained bulk crystals in HSE06, plus any spin–orbit shift from r²SCAN in VASP, lined up by the atoms' potentials in each slab's middle, and followed to the interface along any field there.", "check_against_measurements": {"summary": "The valence offsets were compared with published measurements on 103 pairs, whatever face was measured, and the conduction offsets on 40, many of them derived from measured gaps. They were 0.91 and 0.93 eV off (root mean square). Half of the valence offsets were within 0.38 eV, but 19 missed by over 1 eV, and the worst by 3.9 eV. Sorted afterwards, those with a face that is said to be made neutral by a partly filled plane, or with a warning of a field, did no better than predicting no change, and those with a gap of over 6 eV were about 1.2 eV off. The work and the dipole are unchecked. About a fifth of the library was added after this comparison: most of its magnets, ordered alloys and semimetals, every crystal of over 24 atoms, and those with Pr, Nd or a noble gas.", "properties": {"valence offset": {"bar": "missed, with a mean error in a change of 0.92 eV, against a bar of 0.35 and 1.76 for predicting no change", "least_change_taken_as_resolved": "0.95 eV"}, "conduction offset": {"bar": "missed, with a mean error in a change of 0.70 eV, against a bar of 0.35 and 1.42 for predicting no change", "least_change_taken_as_resolved": "0.95 eV"}}}, "known_limit": "Our DFT code often warns that a k-mesh, which is shifted off Γ, lacks the crystal's symmetry. For 107 bulk crystals with that warning, the HSE06 gaps were within 0.1 eV of VASP's. Its effect on the slabs is untested.", "warnings": ["Nothing tests how far the two crystals would react in time, or whether this interface could be grown. Other faces, endings or oxygen contents can give very different values."], "caution": "Some of these results are doubtful; see the notes after them.", "substrate": {"formula": "InVO4", "space_group": "Cmcm", "lattice_lengths_A": [5.751, 8.446, 6.621], "face": "(010)", "cells_in_the_ending": 1, "outer_planes_before_relaxing": "O₂, V at 0.9 Å, In₂O₂ at 2.0 Å, O₂ at 2.3 Å", "on_the_relaxed_bare_face": "each element's outermost atom lies at a depth of 0.0 Å for O, 1.1 Å for V and 2.2 Å for In", "hse06_gap_eV": 4.65, "r2scan_rvv10_gap_without_spin_orbit_coupling_eV": 3.53, "spin_orbit_coupling_included": true, "bare_ionisation_energy_eV": 10.2, "bare_electron_affinity_eV": 5.55}, "film": {"formula": "Sr2NBr", "space_group": "R-3m", "lattice_lengths_A": [3.923, 3.923, 21.849], "face": "(0001)", "cells_in_the_ending": 2, "outer_planes_before_relaxing": "Br, Sr₂ at 2.3 Å", "on_the_relaxed_bare_face": "each element's outermost atom lies at a depth of 0.0 Å for Br, 2.1 Å for Sr and 3.5 Å for N", "note": "The lattice lengths are the unstrained crystal's, and the bare levels the strained film's.", "hse06_gap_eV": 2.88, "r2scan_rvv10_gap_without_spin_orbit_coupling_eV": 2.2, "spin_orbit_coupling_included": true, "bare_ionisation_energy_eV": 5.8, "bare_electron_affinity_eV": 2.93}, "fit": "6 cells of Sr₂NBr(0001) on 2 of InVO₄(010), with [1-100] along [001], in 76.2 Å² and 192 atoms; the film is strained by −2.3% and −2.6% in the plane and +1.6% along its normal", "values": {"valence_offset_eV": 3.62, "conduction_offset_eV": 1.85, "work_of_separation_J_per_m2": 1.05, "shortest_distance_across_A": 2.5, "interface_dipole_eV": -0.78, "alignment": "staggered (type II), with the lower conduction edge in InVO₄ and the higher valence edge in Sr₂NBr"}, "standard_errors": {}, "definitions": {"valence_offset_eV": "The film's valence edge less the substrate's.", "conduction_offset_eV": "The film's conduction edge less the substrate's.", "work_of_separation_J_per_m2": "The energy to part the interface into two relaxed slabs, with the film still strained.", "shortest_distance_across_A": "The shortest distance between an atom of the substrate and one of the film.", "interface_dipole_eV": "How far joining raises the film's levels against the substrate's, from where a common vacuum level puts them."}, "search": ["the learned potential PET-MAD, with D3's dispersion, relaxed 32 placings, and has a work of separation of 1.15 J/m² for this one", "InVO₄ ends, before relaxing and in one cell of its face, in O₂, V at 0.9 Å, In₂O₂ at 2.0 Å, O₂ at 2.3 Å", "Sr₂NBr(0001) is made neutral by a partly filled outer plane, and ends, before relaxing and in 2 cells of its face, in Br, Sr₂ at 2.3 Å"], "other_endings": [], "bonding": "shortest distance across 2.50 Å (Sr–O, the film's atom first); contacts within 1.17 times their covalent radii and 0.7 Å of both atoms' shortest: Sr–O 5.3 per nm² at 2.50–2.87 Å, Br–In 3.9 per nm² at 2.67–2.77 Å", "structure": {"cell_A": [[0.0, 6.621, 0.0], [-11.502, 0.0, 0.0], [0.0, 0.0, 57.6]], "symbols": "O O V O O In In O O V O O O O V O O In In O O V O O O O V O O In In O O V O O O O V O O In In O O V O O O O V O O In In O O V O O O O V O O In In O O V O O O O V O O In In O O V O O O O V O O In In O O V O O O O V O O In In O O V O O O O V O O In In O O V O O Br Sr Sr N N Sr Sr Br Br Sr Sr N N Sr Sr Br Br Sr Sr N N Sr Sr Br Br Sr Sr N N Sr Sr Br Br Sr Sr N N Sr Sr Br Br Sr Sr N N Sr Sr Br Br Sr Sr N N Sr Sr Br Br Sr Sr N N Sr Sr Br Br Sr Sr N N Sr Sr Br", "substrate_atoms": 120, "positions_from_the_learned_potential_A": [[-2.87, 3.61, 7.11], [-2.87, 6.29, 7.08], [-2.88, 4.96, 7.99], [-1.33, 4.97, 9.03], [-4.44, 4.97, 9.01], [-5.76, 3.35, 9.32], [-5.76, 6.58, 9.32], [-4.41, 1.65, 9.37], [-1.35, 1.66, 9.37], [-2.88, 1.66, 10.33], [-2.88, 2.99, 11.31], [-2.88, 0.32, 11.31], [-5.75, 3.58, 11.43], [-5.75, 6.35, 11.42], [-5.75, 4.97, 12.33], [-4.28, 4.97, 13.28], [-1.48, 4.97, 13.28], [-2.88, 3.31, 13.47], [-2.88, 0.0, 13.47], [-1.48, 1.66, 13.65], [-4.28, 1.66, 13.65], [-5.75, 1.66, 14.63], [-5.75, 3.03, 15.58], [-5.75, 0.28, 15.58], [-2.88, 3.59, 15.58], [-2.88, 6.34, 15.58], [-2.88, 4.97, 16.53], [-1.4, 4.97, 17.51], [-4.35, 4.97, 17.51], [-5.75, 3.31, 17.69], [-5.75, 0.0, 17.69], [-4.35, 1.66, 17.87], [-1.4, 1.66, 17.87], [-2.88, 1.66, 18.85], [-2.88, 3.03, 19.8], [-2.88, 0.28, 19.8], [-5.75, 3.59, 19.8], [-5.75, 6.34, 19.8], [-5.75, 4.97, 20.75], [-4.28, 4.97, 21.73], [-1.48, 4.97, 21.73], [-2.88, 3.31, 21.91], [-2.88, 0.0, 21.91], [-1.48, 1.66, 22.1], [-4.28, 1.66, 22.1], [-5.75, 1.68, 23.06], [-5.71, 3.07, 23.99], [-5.72, 0.37, 24.07], [-2.9, 3.65, 24.09], [-2.86, 6.35, 24.08], [-2.9, 5.01, 25.04], [-1.43, 4.97, 26.08], [-4.33, 5.04, 26.1], [-5.69, 3.35, 26.06], [-5.76, 0.11, 26.15], [-4.28, 1.68, 26.53], [-1.38, 1.61, 26.49], [-2.8, 1.59, 27.61], [-2.35, 2.77, 28.71], [-2.93, 0.21, 28.51], [-8.62, 3.61, 7.11], [-8.62, 6.29, 7.08], [-8.63, 4.96, 7.99], [-7.08, 4.97, 9.03], [-10.19, 4.97, 9.01], [-0.01, 3.35, 9.32], [-0.01, 6.58, 9.32], [-10.16, 1.65, 9.37], [-7.11, 1.66, 9.37], [-8.63, 1.66, 10.33], [-8.63, 2.99, 11.31], [-8.63, 0.32, 11.31], [-11.5, 3.58, 11.43], [-11.5, 6.35, 11.42], [-11.5, 4.97, 12.33], [-10.03, 4.97, 13.28], [-7.23, 4.97, 13.28], [-8.63, 3.31, 13.47], [-8.63, 0.0, 13.47], [-7.23, 1.66, 13.65], [-10.03, 1.66, 13.65], [0.0, 1.66, 14.63], [0.0, 3.03, 15.58], [0.0, 0.28, 15.58], [-8.63, 3.59, 15.58], [-8.63, 6.34, 15.58], [-8.63, 4.97, 16.53], [-7.15, 4.97, 17.51], [-10.1, 4.97, 17.51], [0.0, 3.31, 17.69], [0.0, 0.0, 17.69], [-10.1, 1.66, 17.87], [-7.15, 1.66, 17.87], [-8.63, 1.66, 18.85], [-8.63, 3.03, 19.8], [-8.63, 0.28, 19.8], [0.0, 3.59, 19.8], [0.0, 6.34, 19.8], [0.0, 4.97, 20.75], [-10.03, 4.97, 21.73], [-7.23, 4.97, 21.73], [-8.63, 3.31, 21.91], [-8.63, 0.0, 21.91], [-7.23, 1.66, 22.1], [-10.03, 1.66, 22.1], [-0.0, 1.68, 23.02], [-0.05, 3.09, 23.91], [-0.02, 0.36, 24.03], [-8.61, 3.59, 24.06], [-8.63, 6.28, 24.06], [-8.61, 4.93, 25.03], [-6.94, 5.05, 25.74], [-10.3, 5.02, 25.73], [-0.08, 3.33, 25.95], [-11.5, 0.05, 26.09], [-10.2, 1.79, 26.53], [-7.14, 1.77, 26.52], [-8.67, 2.33, 27.36], [-8.65, 3.9, 27.04], [-8.86, 2.3, 29.05], [-11.08, 6.14, 50.52], [-11.08, 1.65, 48.31], [-1.49, 5.06, 48.38], [-1.5, 0.61, 46.96], [-11.08, 3.88, 46.99], [-1.49, 2.81, 45.65], [-11.08, 6.09, 45.63], [-1.49, 5.01, 43.3], [-11.08, 1.7, 43.3], [-1.49, 0.59, 40.95], [-11.08, 3.9, 40.95], [-11.08, 6.11, 39.6], [-1.49, 2.8, 39.6], [-11.08, 1.7, 38.25], [-1.49, 5.01, 38.25], [-11.08, 3.9, 35.9], [-1.49, 0.59, 35.9], [-11.11, 6.11, 33.46], [-1.49, 2.82, 33.49], [-9.22, 4.97, 32.22], [-11.1, 1.71, 32.17], [-9.13, 0.6, 30.81], [-11.04, 3.83, 30.79], [-11.07, 5.99, 28.69], [-3.41, 6.14, 50.52], [-3.41, 1.65, 48.31], [-5.33, 5.06, 48.38], [-5.33, 0.61, 46.96], [-3.41, 3.88, 46.99], [-5.33, 2.81, 45.65], [-3.41, 6.09, 45.63], [-5.33, 5.01, 43.3], [-3.41, 1.7, 43.3], [-5.33, 0.59, 40.95], [-3.41, 3.9, 40.95], [-3.41, 6.11, 39.6], [-5.33, 2.8, 39.6], [-3.41, 1.7, 38.25], [-5.33, 5.01, 38.25], [-3.41, 3.9, 35.9], [-5.33, 0.59, 35.9], [-3.4, 6.13, 33.5], [-5.32, 2.84, 33.5], [-1.48, 5.02, 32.13], [-3.39, 1.74, 32.2], [-1.55, 0.65, 30.72], [-3.37, 3.95, 30.76], [-5.46, 3.07, 28.83], [-7.25, 6.14, 50.52], [-7.24, 1.65, 48.31], [-9.16, 5.06, 48.38], [-9.17, 0.61, 46.96], [-7.25, 3.88, 46.99], [-9.16, 2.81, 45.65], [-7.24, 6.09, 45.63], [-9.16, 5.01, 43.3], [-7.24, 1.7, 43.3], [-9.16, 0.59, 40.95], [-7.24, 3.9, 40.95], [-7.24, 6.11, 39.6], [-9.16, 2.8, 39.6], [-7.24, 1.7, 38.25], [-9.16, 5.01, 38.25], [-7.24, 3.9, 35.9], [-9.16, 0.59, 35.9], [-7.24, 6.1, 33.52], [-9.18, 2.78, 33.55], [-5.31, 5.05, 32.23], [-7.24, 1.69, 32.28], [-5.31, 0.62, 30.85], [-7.39, 3.87, 30.83], [-7.05, 6.14, 28.68]], "relaxed_positions_A": [[-2.87, 3.61, 7.11], [-2.87, 6.29, 7.08], [-2.88, 4.96, 7.99], [-1.33, 4.97, 9.03], [-4.44, 4.97, 9.01], [-5.76, 3.35, 9.32], [-5.76, 6.58, 9.32], [-4.41, 1.65, 9.37], [-1.35, 1.66, 9.37], [-2.88, 1.66, 10.33], [-2.88, 2.99, 11.31], [-2.88, 0.32, 11.31], [-5.75, 3.58, 11.43], [-5.75, 6.35, 11.42], [-5.75, 4.97, 12.33], [-4.28, 4.97, 13.28], [-1.48, 4.97, 13.28], [-2.88, 3.31, 13.47], [-2.88, 0.0, 13.47], [-1.48, 1.66, 13.65], [-4.28, 1.66, 13.65], [-5.75, 1.66, 14.63], [-5.75, 3.03, 15.58], [-5.75, 0.28, 15.58], [-2.88, 3.59, 15.58], [-2.88, 6.34, 15.58], [-2.88, 4.97, 16.53], [-1.4, 4.97, 17.51], [-4.35, 4.97, 17.51], [-5.75, 3.31, 17.69], [-5.75, 0.0, 17.69], [-4.35, 1.66, 17.87], [-1.4, 1.66, 17.87], [-2.88, 1.66, 18.85], [-2.88, 3.03, 19.8], [-2.88, 0.28, 19.8], [-5.75, 3.59, 19.8], [-5.75, 6.34, 19.8], [-5.75, 4.97, 20.75], [-4.28, 4.97, 21.73], [-1.48, 4.97, 21.73], [-2.88, 3.31, 21.91], [-2.88, 0.0, 21.91], [-1.48, 1.66, 22.1], [-4.28, 1.66, 22.1], [-5.75, 1.68, 23.07], [-5.71, 3.07, 23.98], [-5.72, 0.37, 24.08], [-2.9, 3.65, 24.05], [-2.86, 6.36, 24.04], [-2.9, 5.01, 25.01], [-1.44, 4.98, 26.04], [-4.32, 5.05, 26.06], [-5.69, 3.35, 26.09], [-5.76, 0.11, 26.2], [-4.28, 1.68, 26.48], [-1.37, 1.64, 26.45], [-2.8, 1.62, 27.57], [-2.36, 2.8, 28.67], [-2.88, 0.24, 28.46], [-8.62, 3.61, 7.11], [-8.62, 6.29, 7.08], [-8.63, 4.96, 7.99], [-7.08, 4.97, 9.03], [-10.19, 4.97, 9.01], [-0.01, 3.35, 9.32], [-0.01, 6.58, 9.32], [-10.16, 1.65, 9.37], [-7.11, 1.66, 9.37], [-8.63, 1.66, 10.33], [-8.63, 2.99, 11.31], [-8.63, 0.32, 11.31], [-11.5, 3.58, 11.43], [-11.5, 6.35, 11.42], [-11.5, 4.97, 12.33], [-10.03, 4.97, 13.28], [-7.23, 4.97, 13.28], [-8.63, 3.31, 13.47], [-8.63, 0.0, 13.47], [-7.23, 1.66, 13.65], [-10.03, 1.66, 13.65], [0.0, 1.66, 14.63], [0.0, 3.03, 15.58], [0.0, 0.28, 15.58], [-8.63, 3.59, 15.58], [-8.63, 6.34, 15.58], [-8.63, 4.97, 16.53], [-7.15, 4.97, 17.51], [-10.1, 4.97, 17.51], [0.0, 3.31, 17.69], [0.0, 0.0, 17.69], [-10.1, 1.66, 17.87], [-7.15, 1.66, 17.87], [-8.63, 1.66, 18.85], [-8.63, 3.03, 19.8], [-8.63, 0.28, 19.8], [0.0, 3.59, 19.8], [0.0, 6.34, 19.8], [0.0, 4.97, 20.75], [-10.03, 4.97, 21.73], [-7.23, 4.97, 21.73], [-8.63, 3.31, 21.91], [-8.63, 0.0, 21.91], [-7.23, 1.66, 22.1], [-10.03, 1.66, 22.1], [-0.0, 1.68, 23.04], [-0.04, 3.1, 23.9], [-0.02, 0.37, 24.04], [-8.62, 3.58, 24.03], [-8.63, 6.26, 24.02], [-8.61, 4.92, 25.01], [-6.94, 5.04, 25.68], [-10.3, 5.03, 25.68], [-0.08, 3.35, 25.97], [-11.5, 0.06, 26.12], [-10.19, 1.8, 26.49], [-7.15, 1.78, 26.44], [-8.66, 2.32, 27.31], [-8.65, 3.91, 27.01], [-8.84, 2.27, 28.98], [-11.09, 6.15, 50.48], [-11.09, 1.65, 48.28], [-1.51, 5.06, 48.34], [-1.51, 0.61, 46.92], [-11.09, 3.88, 46.95], [-1.5, 2.82, 45.61], [-11.09, 6.1, 45.6], [-1.5, 5.01, 43.26], [-11.09, 1.7, 43.26], [-1.5, 0.6, 40.91], [-11.09, 3.91, 40.91], [-11.09, 6.12, 39.56], [-1.5, 2.8, 39.56], [-11.09, 1.7, 38.21], [-1.5, 5.01, 38.21], [-11.09, 3.91, 35.86], [-1.5, 0.6, 35.86], [-11.11, 6.12, 33.48], [-1.5, 2.81, 33.51], [-9.22, 4.97, 32.19], [-11.1, 1.7, 32.15], [-9.13, 0.61, 30.82], [-11.06, 3.84, 30.82], [-11.07, 5.96, 28.65], [-3.42, 6.15, 50.48], [-3.42, 1.65, 48.28], [-5.34, 5.06, 48.34], [-5.34, 0.61, 46.92], [-3.43, 3.88, 46.95], [-5.34, 2.82, 45.61], [-3.42, 6.1, 45.6], [-5.34, 5.01, 43.26], [-3.42, 1.7, 43.26], [-5.34, 0.6, 40.91], [-3.42, 3.91, 40.91], [-3.42, 6.12, 39.56], [-5.34, 2.8, 39.56], [-3.42, 1.7, 38.21], [-5.34, 5.01, 38.21], [-3.42, 3.91, 35.86], [-5.34, 0.6, 35.86], [-3.41, 6.12, 33.51], [-5.32, 2.84, 33.52], [-1.49, 5.02, 32.12], [-3.39, 1.73, 32.18], [-1.56, 0.63, 30.74], [-3.38, 3.93, 30.78], [-5.47, 3.07, 28.79], [-7.26, 6.15, 50.48], [-7.26, 1.65, 48.28], [-9.17, 5.06, 48.34], [-9.18, 0.61, 46.92], [-7.26, 3.88, 46.95], [-9.17, 2.82, 45.61], [-7.26, 6.1, 45.6], [-9.17, 5.01, 43.26], [-7.26, 1.7, 43.26], [-9.17, 0.6, 40.91], [-7.26, 3.91, 40.91], [-7.26, 6.12, 39.56], [-9.17, 2.8, 39.56], [-7.26, 1.7, 38.21], [-9.17, 5.01, 38.21], [-7.26, 3.91, 35.86], [-9.17, 0.6, 35.86], [-7.25, 6.11, 33.54], [-9.19, 2.78, 33.57], [-5.33, 5.04, 32.2], [-7.25, 1.69, 32.24], [-5.32, 0.63, 30.87], [-7.37, 3.88, 30.85], [-6.99, 6.15, 28.62]], "largest_force_eV_per_A": 0.039}, "notes_on_the_results": {"warnings": ["Alone, the slab of InVO₄ has states deep in its gap, as a face that isn't fully reconstructed does. Its bare levels, the dipole and the work may therefore be far from a real surface's, and so may the line-up where the crystals hardly bond.", "Sr₂NBr's bare levels, and so the dipole, are those of its partly filled plane, and may be far from a real surface's. So may the line-up, where the crystals hardly bond.", "The joined cell has rearranged, moving an atom of O in InVO₄ by 2.1 Å and an atom of Br in Sr₂NBr by 3.7 Å, and another search could end elsewhere.", "Alone, the slab of InVO₄ has rearranged, moving an atom of O by 1.2 Å. Its bare levels are that slab's, and the work is measured against it.", "Alone, the slab of Sr₂NBr has rearranged, moving an atom of Br by 3.6 Å. Its bare levels are that slab's, and the work is measured against it."]}, "run_times": ["structure search with the learned potential PET-MAD and D3 (192 atoms): 792 s on 16 vCPUs (AMD EPYC).", "r²SCAN+rVV10 potentials and edges of a bulk crystal in our DFT code, 2 runs (4 to 12 atoms): 6 to 9 s each on 16 vCPUs (AMD EPYC, Intel Xeon).", "HSE06 band edges of a bulk crystal in our DFT code, 2 runs (4 to 12 atoms): 7 to 11 s each on 16 vCPUs (AMD EPYC, Intel Xeon).", "r²SCAN+rVV10 relaxation of a slab in our DFT code, 3 runs (72 to 192 atoms): 85 to 2,552 s each on 16 vCPUs (AMD EPYC, Intel Xeon).", "r²SCAN+rVV10 single point of a slab in our DFT code, 3 runs (72 to 192 atoms): 62 to 219 s each on 16 vCPUs (AMD EPYC)."]}